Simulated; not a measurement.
{"formula": "Ag2HP3O9", "space_group": "P-1", "property": "band gap", "method": {"name": "HSE06, without phonons or spin–orbit coupling, but for the values that name the coupling", "program": "dft", "known_error": "In our tests on 80 compounds of Cu or Ag, HSE06 missed the measured gap by 0.35 eV on average, and was usually too narrow."}, "notes": ["Coordinates of k are in the reciprocal axes of the conventional cell."], "caution": "The crystal's structure or ground state is in some doubt; see the notes after the results.", "structure": {"cell": {"a": 6.727, "b": 7.313, "c": 7.587, "alpha": 88.92, "beta": 101.54, "gamma": 88.13}, "sites": [["Ag", "2i", 0.0605, 0.1198, 0.3673], ["Ag", "2i", 0.3952, 0.8681, 0.6107], ["H", "2i", 0.2958, 0.4434, 0.2641], ["P", "2i", 0.0381, 0.6347, 0.2467], ["P", "2i", 0.2718, 0.8782, 0.058], ["P", "2i", 0.3971, 0.3578, 0.7361], ["O", "2i", 0.0949, 0.7288, 0.4197], ["O", "2i", 0.0874, 0.7478, 0.0824], ["O", "2i", 0.138, 0.4426, 0.2415], ["O", "2i", 0.1943, 0.3993, 0.8147], ["O", "2i", 0.228, 0.9375, 0.8656], ["O", "2i", 0.2991, 0.0155, 0.2027], ["O", "2i", 0.3574, 0.2276, 0.5859], ["O", "2i", 0.4638, 0.7369, 0.0874], ["O", "2i", 0.4834, 0.539, 0.7074]], "relaxed_in": "r²SCAN", "starting_structure": "a guess, made by putting other elements into another crystal's structure, and relaxing or resizing it with learned potentials"}, "values": {"band_gap_eV": 3.94, "gap_type": "indirect", "valence_top_at": "zone-boundary point k = (0, 0.5, 0.5)", "conduction_bottom_at": "Γ", "least_direct_gap_eV": 3.99, "least_direct_gap_at": "Γ", "band_gap_with_spin_orbit_eV": 3.9}, "ground_state": {"method": "r²SCAN", "program": "dft", "energy_above_hull_meV_per_atom": 7, "band_gap_eV": 2.6, "magnetic_order": "none"}, "notes_on_the_results": {"notes": ["The gap with spin–orbit coupling is HSE06's, less the 0.04 eV that the coupling takes from the gap in r²SCAN on this structure.", "The remaining notes are on the crystal's structure and ground state.", "The crystal's relaxation moved far from the starting structure."]}, "run_times": {"this_property": ["HSE06 single point with band energies (30 atoms, 24 k-points, bands at 4 k-points): 66 s on 16 vCPUs (Intel Xeon).", "r²SCAN+SOC single point with band energies (30 atoms, 24 k-points, with a search for the band edges over many further k-points): 56 s on 16 vCPUs (Intel Xeon).", "Together these used 33 vCPU-minutes.", "Of these, the runs added for a study of the band edges with spin–orbit coupling (methods run: r²SCAN+SOC) used 15 vCPU-minutes.", "A calculation may also rest on runs that weren't added for it."]}}